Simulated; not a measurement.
{"material": "Fm-3m Rh(110) on Pna2₁ ZnSiN₂(010)", "family": "metals on semiconductors and insulators", "design": {"substrate": "ZnSiN2", "film": "Rh", "fit": 1}, "method": "One abrupt interface between two stoichiometric slabs in vacuum, at 0 K, with the film strained to the substrate. Indices are on the axes of each space group's standard setting. Each crystal was relaxed beforehand in r²SCAN+rVV10 in VASP. The learned potential PET-MAD ranked its faces and endings, and with D3 chose the arrangement, and but for magnetic metals and some other magnets set the film's thinning and inner displacements and each slab's far face, which DFT holds as they are. r²SCAN+rVV10 in our DFT code (PAW, 480 eV, dipole correction) relaxed up to 6 Å on each side of the interface, and the same atoms of each slab alone, for up to three pairs of endings. The values are those of the pair with the highest work of separation less the cost of its two cuts, which is the potential's less what the bare slabs gain in DFT. Band edges are those of the unstrained bulk crystals in HSE06, plus any spin–orbit shift from r²SCAN in VASP, lined up by the atoms' potentials in each slab's middle, and followed to the interface along any field there.", "check_against_measurements": {"summary": "The barriers were compared with published measurements on 249 pairs, whatever face was measured and with a pair's two barriers related by its measured gap, and were 0.45 eV off for electrons and 0.53 for holes (root mean square), with the largest misses on wide gaps. Their differences between two substrates under one metal beat predicting none, though for electrons only narrowly without the gaps of over 5 eV, but those between two metals on one substrate didn't: they were 0.44 eV off against 0.38, though 70% of those measured at 0.2 eV or more had the right sign. The works were compared with those of 62 pairs, mostly from liquid drops on ceramics or glass and then raised by 28% (the median by which the solid metals' calculated surface energies exceed their liquids' measured surface tensions), and were 0.76 J/m² too high on average, most of all on nitrides, SiC and diamond, and their differences were worse than predicting none (1.04 against 0.54 J/m²). The dipole is unchecked. Where two metals' barriers were calculated to differ by 0.65 eV or more, the measured difference was typically a third of that, so a ranking of metals is the calculation's, and may not hold in real contacts. The 25 electron barriers that were calculated at 0.6 eV or less, with 1.5 eV or more for holes, were 0.5 eV too low on average. About a fifth of the library was added after this comparison: most of its magnets, ordered alloys and semimetals, every crystal of over 24 atoms, and those with Pr, Nd or a noble gas. Eleven electron barriers with those metals, seven of them Cr's, were then 0.77 eV off, or 0.43 without Cr on BN, which was 2.2 eV too low. Three more were stopped unfinished.", "properties": {"electron barrier": {"bar": "missed, with an error in a change of substrate of 0.63 eV, against a bar of 0.40 and 1.31 for predicting no change", "least_change_taken_as_resolved": "0.65 eV"}, "hole barrier": {"bar": "missed, with an error in a change of substrate of 0.80 eV, against a bar of 0.40 and 1.71 for predicting no change", "least_change_taken_as_resolved": "0.8 eV"}}, "failed": {"a barrier's change between two metals on one substrate": "an error of 0.44 eV, against a bar of 0.40 and 0.38 for predicting no change", "work of separation": "an error in a change of 1.04 J/m², against a bar of 0.45 and 0.54 for predicting no change"}}, "known_limit": "Against measurements of liquid metals on crystals with a gap, this method's works of separation did worse than predicting no change. They are those of ideal, clean faces, and can be many times the measured ones, above all on diamond, SiC and nitrides.", "warnings": ["Nothing tests how far the two crystals would react in time, or whether this interface could be grown. Other faces, endings or oxygen contents can give very different values."], "substrate": {"formula": "ZnSiN2", "space_group": "Pna2_1", "lattice_lengths_A": [5.229, 6.244, 5.019], "face": "(010)", "cells_in_the_ending": 1, "outer_planes_before_relaxing": "ZnSiN, N at 0.3 Å, ZnSiN at 1.7 Å, N at 1.9 Å", "on_the_relaxed_bare_face": "each element's outermost atom lies at a depth of 0.0 Å for N, 0.3 Å for Zn and 0.5 Å for Si", "hse06_gap_eV": 4.88, "r2scan_rvv10_gap_without_spin_orbit_coupling_eV": 3.86, "spin_orbit_coupling_included": true, "bare_ionisation_energy_eV": 7.28, "bare_electron_affinity_eV": 2.4}, "film": {"formula": "Rh", "space_group": "Fm-3m", "lattice_lengths_A": [3.795, 3.795, 3.795], "face": "(110)", "cells_in_the_ending": 1, "outer_planes_before_relaxing": "Rh, Rh at 1.3 Å, Rh at 2.7 Å", "note": "The lattice lengths are the unstrained crystal's, and the bare levels the strained film's.", "bare_work_function_eV": 4.62}, "fit": "8 cells of Rh(110) on 3 of ZnSiN₂(010), with [1-10] along [100], in 78.7 Å² and 216 atoms; the film is strained by −0.8% and −2.6% in the plane and +1.2% along its normal", "values": {"electron_barrier_eV": 2.63, "hole_barrier_eV": 2.25, "work_of_separation_J_per_m2": 2.57, "shortest_distance_across_A": 2.02, "interface_dipole_eV": -0.41}, "standard_errors": {"work_of_separation_J_per_m2": 0.02, "electron_barrier_eV": 0.06, "hole_barrier_eV": 0.06, "interface_dipole_eV": 0.08, "shortest_distance_across_A": 0.01}, "definitions": {"electron_barrier_eV": "The substrate's conduction edge less the Fermi level.", "hole_barrier_eV": "The Fermi level less the substrate's valence edge.", "work_of_separation_J_per_m2": "The energy to part the interface into two relaxed slabs, with the film still strained.", "shortest_distance_across_A": "The shortest distance between an atom of the substrate and one of the film.", "interface_dipole_eV": "How far joining raises the film's levels against the substrate's, from where a common vacuum level puts them.", "standard_errors": "Rough allowances for tied endings, a field in a slab, charge in r²SCAN's bands or a semimetal's gap on the k-mesh. They aren't statistical, and leave out the method's own error."}, "search": ["the learned potential PET-MAD, with D3's dispersion, relaxed 32 placings of 2 pairs of endings, and has a work of separation of 2.52 J/m² for this one", "ZnSiN₂ ends, before relaxing and in one cell of its face, in ZnSiN, N at 0.3 Å, ZnSiN at 1.7 Å, N at 1.9 Å"], "other_endings": ["in the same DFT with ZnSiN₂ ending in another arrangement of the same planes, which ranks 0.05 J/m² behind: electron barrier 2.50 eV, hole barrier 2.38 eV, dipole −0.25 eV and work of separation 2.61 J/m², with a bare ionisation energy of 7.25 eV for ZnSiN₂ and Rh–N nearest across (its joined cell's furthest atom, of Zn, moved 0.44 Å)", "another pair of endings ties with the first, in this ranking or in the potential's alone, so its values could have come first"], "bonding": "shortest distance across 2.02 Å (Rh–N, the film's atom first); contacts within 1.17 times their covalent radii and 0.7 Å of both atoms' shortest: Rh–N 8.9 per nm² at 2.02–2.42 Å, Rh–Si 5.1 per nm² at 2.26–2.61 Å, Rh–Zn 5.1 per nm² at 2.37–2.72 Å", "structure": {"cell_A": [[0.0, 5.229, 0.0], [-15.056, 0.0, 0.0], [0.0, 0.0, 43.2]], "symbols": "N Si Zn N N Zn Si N N Si Zn N N Zn Si N N Si Zn N N Zn Si N N Si Zn N N Zn Si N N Si Zn N N Zn Si N N Si Zn N N Zn Si N N Si Zn N N Zn Si N N Si Zn N N Zn Si N N Si Zn N N Zn Si N N Si Zn N N Zn Si N N Si Zn N N Zn Si N N Si Zn N N Zn Si N N Si Zn N N Zn Si N N Si Zn N N Zn Si N N Si Zn N N Zn Si N N Si Zn N N Zn Si N N Si Zn N N Zn Si N N Si Zn N N Zn Si N Rh Rh Rh Rh Rh Rh Rh Rh Rh Rh Rh Rh Rh Rh Rh Rh Rh Rh Rh Rh Rh Rh Rh Rh Rh Rh Rh Rh Rh Rh Rh Rh Rh Rh Rh Rh Rh Rh Rh Rh Rh Rh Rh Rh Rh Rh Rh Rh Rh Rh Rh Rh Rh Rh Rh Rh Rh Rh Rh Rh Rh Rh Rh Rh Rh Rh Rh Rh Rh Rh Rh Rh", "substrate_atoms": 144, "positions_from_the_learned_potential_A": [[-7.02, 2.12, 6.65], [-7.61, 0.68, 7.16], [-10.16, 2.08, 6.94], [-9.24, 0.33, 7.05], [-6.74, 4.92, 8.24], [-7.54, 3.09, 8.33], [-5.0, 4.84, 8.4], [-9.56, 3.18, 8.58], [-9.57, 0.56, 9.82], [-5.03, 2.24, 9.98], [-7.53, 0.45, 10.02], [-6.77, 2.33, 10.12], [-9.27, 2.91, 11.38], [-10.04, 4.79, 11.54], [-7.53, 2.99, 11.53], [-7.05, 4.67, 11.7], [-7.05, 2.05, 12.93], [-7.53, 0.38, 13.09], [-10.04, 2.18, 13.1], [-9.27, 0.29, 13.26], [-6.76, 4.94, 14.49], [-7.53, 3.05, 14.65], [-5.02, 4.85, 14.66], [-9.56, 3.18, 14.82], [-9.56, 0.56, 16.05], [-5.02, 2.23, 16.22], [-7.53, 0.44, 16.22], [-6.76, 2.32, 16.38], [-9.27, 2.91, 17.61], [-10.04, 4.79, 17.77], [-7.53, 2.99, 17.78], [-7.05, 4.67, 17.94], [-7.05, 2.05, 19.16], [-7.53, 0.38, 19.33], [-10.04, 2.16, 19.33], [-9.26, 0.28, 19.5], [-6.75, 4.94, 20.72], [-7.52, 3.07, 20.85], [-5.01, 4.85, 20.87], [-9.56, 3.15, 21.06], [-9.59, 0.53, 22.28], [-4.98, 2.22, 22.43], [-7.57, 0.5, 22.4], [-6.72, 2.31, 22.57], [-9.24, 2.89, 23.81], [-10.02, 4.78, 24.06], [-7.54, 3.12, 23.82], [-7.08, 4.74, 24.02], [-2.0, 2.12, 6.65], [-2.59, 0.68, 7.16], [-5.14, 2.08, 6.94], [-4.22, 0.33, 7.05], [-1.72, 4.92, 8.24], [-2.52, 3.09, 8.33], [-15.04, 4.84, 8.4], [-4.54, 3.18, 8.58], [-4.55, 0.56, 9.82], [-0.01, 2.24, 9.98], [-2.51, 0.45, 10.02], [-1.75, 2.33, 10.12], [-4.25, 2.91, 11.38], [-5.02, 4.79, 11.54], [-2.51, 2.99, 11.53], [-2.03, 4.67, 11.7], [-2.03, 2.05, 12.93], [-2.51, 0.38, 13.09], [-5.02, 2.18, 13.1], [-4.25, 0.29, 13.26], [-1.74, 4.94, 14.49], [-2.51, 3.05, 14.65], [-0.0, 4.85, 14.66], [-4.54, 3.18, 14.82], [-4.54, 0.56, 16.05], [-0.0, 2.23, 16.22], [-2.51, 0.44, 16.22], [-1.74, 2.32, 16.38], [-4.25, 2.91, 17.61], [-5.02, 4.79, 17.77], [-2.51, 2.99, 17.78], [-2.03, 4.67, 17.94], [-2.03, 2.06, 19.18], [-2.51, 0.39, 19.35], [-5.01, 2.18, 19.33], [-4.25, 0.3, 19.48], [-1.76, 4.98, 20.79], [-2.49, 3.08, 20.92], [-0.02, 4.87, 20.92], [-4.52, 3.18, 21.04], [-4.51, 0.56, 22.25], [-0.02, 2.27, 22.51], [-2.48, 0.49, 22.63], [-1.74, 2.4, 22.7], [-4.22, 2.93, 23.79], [-5.15, 4.81, 23.87], [-2.49, 3.11, 24.11], [-2.32, 4.82, 24.45], [-12.03, 2.12, 6.65], [-12.63, 0.68, 7.16], [-0.12, 2.08, 6.94], [-14.26, 0.33, 7.05], [-11.76, 4.92, 8.24], [-12.56, 3.09, 8.33], [-10.02, 4.84, 8.4], [-14.58, 3.18, 8.58], [-14.58, 0.56, 9.82], [-10.05, 2.24, 9.98], [-12.55, 0.45, 10.02], [-11.78, 2.33, 10.12], [-14.29, 2.91, 11.38], [-0.0, 4.79, 11.54], [-12.55, 2.99, 11.53], [-12.07, 4.67, 11.7], [-12.07, 2.05, 12.93], [-12.55, 0.38, 13.09], [-15.06, 2.18, 13.1], [-14.29, 0.29, 13.26], [-11.78, 4.94, 14.49], [-12.55, 3.05, 14.65], [-10.04, 4.85, 14.66], [-14.58, 3.18, 14.82], [-14.58, 0.56, 16.05], [-10.04, 2.23, 16.22], [-12.55, 0.44, 16.22], [-11.78, 2.32, 16.38], [-14.29, 2.91, 17.61], [-15.06, 4.79, 17.77], [-12.55, 2.99, 17.78], [-12.07, 4.67, 17.94], [-12.07, 2.05, 19.17], [-12.56, 0.38, 19.32], [-0.0, 2.19, 19.36], [-14.3, 0.3, 19.51], [-11.77, 4.91, 20.68], [-12.57, 3.06, 20.87], [-10.04, 4.82, 20.88], [-14.59, 3.21, 21.1], [-14.58, 0.61, 22.28], [-10.05, 2.2, 22.45], [-12.51, 0.49, 22.31], [-11.78, 2.29, 22.58], [-14.3, 2.87, 23.92], [-14.23, 5.03, 24.1], [-12.55, 2.98, 23.97], [-12.14, 4.66, 23.93], [-0.49, 2.38, 36.55], [-13.66, 3.69, 35.32], [-0.49, 5.0, 33.95], [-13.66, 3.69, 32.57], [-0.49, 2.39, 31.26], [-13.66, 3.7, 29.92], [-0.43, 2.39, 28.53], [-13.71, 3.69, 27.12], [-0.5, 2.44, 25.66], [-11.78, 2.38, 36.55], [-9.9, 3.69, 35.32], [-11.78, 5.0, 33.95], [-9.9, 3.69, 32.57], [-11.78, 2.39, 31.26], [-9.89, 3.7, 29.9], [-11.81, 2.39, 28.61], [-9.91, 3.68, 27.21], [-11.76, 2.33, 25.98], [-8.01, 2.38, 36.55], [-6.13, 3.69, 35.32], [-8.02, 5.0, 33.95], [-6.14, 3.69, 32.57], [-8.02, 2.39, 31.26], [-6.14, 3.69, 29.9], [-7.99, 2.38, 28.5], [-6.1, 3.69, 27.08], [-8.14, 2.34, 25.85], [-4.25, 2.38, 36.55], [-2.37, 3.69, 35.32], [-4.25, 5.0, 33.95], [-2.37, 3.69, 32.57], [-4.25, 2.39, 31.26], [-2.38, 3.69, 29.93], [-4.31, 2.38, 28.5], [-2.34, 3.67, 27.32], [-4.16, 2.39, 25.83], [-0.49, 5.0, 36.55], [-13.66, 1.08, 35.32], [-0.49, 2.39, 33.95], [-13.66, 1.08, 32.57], [-0.49, 5.0, 31.26], [-13.66, 1.08, 29.92], [-0.47, 5.01, 28.54], [-13.72, 1.07, 27.1], [-0.8, 5.05, 25.84], [-11.78, 5.0, 36.55], [-9.9, 1.08, 35.32], [-11.78, 2.39, 33.95], [-9.9, 1.08, 32.57], [-11.78, 5.0, 31.26], [-9.89, 1.08, 29.9], [-11.83, 4.99, 28.53], [-9.91, 1.02, 27.24], [-11.79, 5.0, 25.9], [-8.01, 5.0, 36.55], [-6.13, 1.08, 35.32], [-8.02, 2.39, 33.95], [-6.14, 1.08, 32.57], [-8.02, 5.0, 31.26], [-6.14, 1.08, 29.9], [-7.97, 4.99, 28.5], [-6.11, 1.06, 27.07], [-8.01, 5.0, 25.84], [-4.25, 5.0, 36.55], [-2.37, 1.08, 35.32], [-4.25, 2.39, 33.95], [-2.37, 1.08, 32.57], [-4.25, 5.0, 31.26], [-2.38, 1.08, 29.92], [-4.28, 5.0, 28.54], [-2.33, 1.16, 27.31], [-3.92, 5.04, 25.91]], "relaxed_positions_A": [[-7.02, 2.12, 6.65], [-7.61, 0.68, 7.16], [-10.16, 2.08, 6.94], [-9.24, 0.33, 7.05], [-6.74, 4.92, 8.24], [-7.54, 3.09, 8.33], [-5.0, 4.84, 8.4], [-9.56, 3.18, 8.58], [-9.57, 0.56, 9.82], [-5.03, 2.24, 9.98], [-7.53, 0.45, 10.02], [-6.77, 2.33, 10.12], [-9.27, 2.91, 11.38], [-10.04, 4.79, 11.54], [-7.53, 2.99, 11.53], [-7.05, 4.67, 11.7], [-7.05, 2.05, 12.93], [-7.53, 0.38, 13.09], [-10.04, 2.18, 13.1], [-9.27, 0.29, 13.26], [-6.76, 4.94, 14.49], [-7.53, 3.05, 14.65], [-5.02, 4.85, 14.66], [-9.56, 3.18, 14.82], [-9.56, 0.56, 16.05], [-5.02, 2.23, 16.22], [-7.53, 0.44, 16.22], [-6.76, 2.32, 16.38], [-9.27, 2.91, 17.61], [-10.04, 4.79, 17.77], [-7.53, 2.99, 17.78], [-7.05, 4.67, 17.94], [-7.05, 2.05, 19.17], [-7.53, 0.38, 19.33], [-10.04, 2.17, 19.34], [-9.26, 0.28, 19.5], [-6.75, 4.94, 20.72], [-7.53, 3.06, 20.86], [-5.01, 4.85, 20.88], [-9.56, 3.15, 21.07], [-9.59, 0.53, 22.3], [-4.98, 2.22, 22.44], [-7.58, 0.5, 22.4], [-6.72, 2.31, 22.58], [-9.24, 2.9, 23.82], [-10.01, 4.78, 24.08], [-7.54, 3.12, 23.84], [-7.1, 4.75, 24.03], [-2.0, 2.12, 6.65], [-2.59, 0.68, 7.16], [-5.14, 2.08, 6.94], [-4.22, 0.33, 7.05], [-1.72, 4.92, 8.24], [-2.52, 3.09, 8.33], [-15.04, 4.84, 8.4], [-4.54, 3.18, 8.58], [-4.55, 0.56, 9.82], [-0.01, 2.24, 9.98], [-2.51, 0.45, 10.02], [-1.75, 2.33, 10.12], [-4.25, 2.91, 11.38], [-5.02, 4.79, 11.54], [-2.51, 2.99, 11.53], [-2.03, 4.67, 11.7], [-2.03, 2.05, 12.93], [-2.51, 0.38, 13.09], [-5.02, 2.18, 13.1], [-4.25, 0.29, 13.26], [-1.74, 4.94, 14.49], [-2.51, 3.05, 14.65], [-0.0, 4.85, 14.66], [-4.54, 3.18, 14.82], [-4.54, 0.56, 16.05], [-0.0, 2.23, 16.22], [-2.51, 0.44, 16.22], [-1.74, 2.32, 16.38], [-4.25, 2.91, 17.61], [-5.02, 4.79, 17.77], [-2.51, 2.99, 17.78], [-2.03, 4.67, 17.94], [-2.03, 2.06, 19.18], [-2.51, 0.39, 19.35], [-5.01, 2.18, 19.34], [-4.25, 0.29, 19.48], [-1.76, 4.97, 20.79], [-2.5, 3.07, 20.93], [-0.02, 4.87, 20.92], [-4.53, 3.18, 21.06], [-4.5, 0.56, 22.25], [-0.03, 2.27, 22.51], [-2.48, 0.48, 22.63], [-1.75, 2.4, 22.71], [-4.21, 2.92, 23.82], [-5.16, 4.79, 23.85], [-2.48, 3.12, 24.14], [-2.32, 4.83, 24.47], [-12.03, 2.12, 6.65], [-12.63, 0.68, 7.16], [-0.12, 2.08, 6.94], [-14.26, 0.33, 7.05], [-11.76, 4.92, 8.24], [-12.56, 3.09, 8.33], [-10.02, 4.84, 8.4], [-14.58, 3.18, 8.58], [-14.58, 0.56, 9.82], [-10.05, 2.24, 9.98], [-12.55, 0.45, 10.02], [-11.78, 2.33, 10.12], [-14.29, 2.91, 11.38], [-0.0, 4.79, 11.54], [-12.55, 2.99, 11.53], [-12.07, 4.67, 11.7], [-12.07, 2.05, 12.93], [-12.55, 0.38, 13.09], [-15.06, 2.18, 13.1], [-14.29, 0.29, 13.26], [-11.78, 4.94, 14.49], [-12.55, 3.05, 14.65], [-10.04, 4.85, 14.66], [-14.58, 3.18, 14.82], [-14.58, 0.56, 16.05], [-10.04, 2.23, 16.22], [-12.55, 0.44, 16.22], [-11.78, 2.32, 16.38], [-14.29, 2.91, 17.61], [-15.06, 4.79, 17.77], [-12.55, 2.99, 17.78], [-12.07, 4.67, 17.94], [-12.07, 2.05, 19.17], [-12.56, 0.38, 19.32], [-0.0, 2.19, 19.36], [-14.3, 0.3, 19.5], [-11.77, 4.91, 20.69], [-12.58, 3.06, 20.88], [-10.04, 4.82, 20.89], [-14.6, 3.2, 21.1], [-14.57, 0.61, 22.27], [-10.05, 2.2, 22.47], [-12.51, 0.5, 22.32], [-11.79, 2.31, 22.59], [-14.31, 2.86, 23.93], [-14.31, 4.98, 24.06], [-12.56, 2.97, 24.0], [-12.18, 4.67, 23.97], [-0.48, 2.38, 36.57], [-13.66, 3.68, 35.34], [-0.48, 4.99, 33.97], [-13.66, 3.69, 32.59], [-0.48, 2.38, 31.28], [-13.66, 3.69, 29.93], [-0.44, 2.38, 28.55], [-13.7, 3.68, 27.15], [-0.52, 2.44, 25.72], [-11.77, 2.38, 36.57], [-9.89, 3.68, 35.34], [-11.77, 4.99, 33.97], [-9.89, 3.69, 32.59], [-11.78, 2.38, 31.28], [-9.89, 3.69, 29.92], [-11.79, 2.38, 28.62], [-9.9, 3.68, 27.24], [-11.74, 2.32, 26.0], [-8.01, 2.38, 36.57], [-6.13, 3.68, 35.34], [-8.01, 4.99, 33.97], [-6.13, 3.69, 32.59], [-8.01, 2.38, 31.28], [-6.13, 3.69, 29.92], [-8.01, 2.38, 28.52], [-6.1, 3.68, 27.12], [-8.12, 2.35, 25.9], [-4.24, 2.38, 36.57], [-2.36, 3.68, 35.34], [-4.25, 4.99, 33.97], [-2.37, 3.69, 32.59], [-4.25, 2.38, 31.28], [-2.37, 3.69, 29.94], [-4.29, 2.38, 28.53], [-2.34, 3.68, 27.33], [-4.16, 2.39, 25.87], [-0.48, 4.99, 36.57], [-13.66, 1.07, 35.34], [-0.48, 2.38, 33.97], [-13.66, 1.07, 32.59], [-0.48, 4.99, 31.28], [-13.66, 1.07, 29.93], [-0.47, 5.0, 28.57], [-13.7, 1.07, 27.14], [-0.77, 5.04, 25.88], [-11.77, 4.99, 36.57], [-9.89, 1.07, 35.34], [-11.77, 2.38, 33.97], [-9.89, 1.07, 32.59], [-11.78, 4.99, 31.28], [-9.88, 1.07, 29.92], [-11.81, 4.98, 28.55], [-9.9, 1.02, 27.25], [-11.78, 4.99, 25.92], [-8.01, 4.99, 36.57], [-6.13, 1.07, 35.34], [-8.01, 2.38, 33.97], [-6.13, 1.07, 32.59], [-8.01, 4.99, 31.28], [-6.13, 1.07, 29.91], [-7.98, 4.98, 28.52], [-6.1, 1.06, 27.12], [-7.99, 5.01, 25.87], [-4.24, 4.99, 36.57], [-2.36, 1.07, 35.34], [-4.25, 2.38, 33.97], [-2.37, 1.07, 32.59], [-4.25, 4.99, 31.28], [-2.37, 1.08, 29.94], [-4.26, 4.99, 28.58], [-2.34, 1.13, 27.31], [-3.98, 5.04, 25.94]], "largest_force_eV_per_A": 0.035}, "run_times": ["structure search with the learned potential PET-MAD and D3 (216 atoms): 659 s on 16 vCPUs (AMD EPYC).", "r²SCAN+rVV10 potentials and edges of a bulk crystal in our DFT code (16 atoms): 5 s on 16 vCPUs (AMD EPYC).", "HSE06 band edges of a bulk crystal in our DFT code (16 atoms): 12 s on 16 vCPUs (Intel Xeon).", "r²SCAN+rVV10 relaxation of a slab in our DFT code, 5 runs (72 to 216 atoms): 93 to 1,256 s each on 16 vCPUs (AMD EPYC, Intel Xeon).", "r²SCAN+rVV10 single point of a slab in our DFT code, 5 runs (72 to 216 atoms): 50 to 1,669 s each on 16 vCPUs (AMD EPYC, Intel Xeon)."]}